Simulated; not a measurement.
{"formula": "MgP2", "space_group": "Cmce", "property": "effective masses", "method": {"name": "r²SCAN without spin–orbit coupling or phonons, as the bare bands' conductivity masses, averaged over each edge's carriers at 300 K", "program": "The DFT code and BoltzTraP2 26.3.1", "known_error": "In our tests against HSE06 with spin–orbit coupling, r²SCAN's mean masses were 8% off for the electrons of 12 semiconductors and 13% off for the holes of nine, which were mostly too light."}, "notes": ["A carrier's mass is the harmonic mean over directions.", "The distance to the next band is the least at one k-point, among the states within 0.1 eV of the edge.", "Coordinates of k are in the reciprocal axes of the conventional cell."], "caution": "The crystal's structure or ground state is in some doubt; see the notes after the results.", "structure": {"cell": {"a": 7.445, "b": 8.331, "c": 10.891}, "sites": [["Mg", "4a", 0, 0, 0], ["Mg", "8f", 0, 0.1859, 0.357], ["P", "8f", 0, 0.2212, 0.6141], ["P", "16g", 0.2303, 0.0632, 0.6501]], "relaxed_in": "r²SCAN", "starting_structure": "a guess, made by putting other elements into another crystal's structure, and relaxing or resizing it with learned potentials"}, "values": {"electron_mass_mₑ": 0.22, "electron_masses_by_direction_mₑ": {"along b": 0.18, "along c": 0.25, "along a": 0.26}, "electron_density_of_states_mass_mₑ": 0.21, "effective_density_of_conduction_states_at_300_K_per_cm3": 2.4e+18, "conduction_bottom_at": "zone-boundary point k = (0, 1, 0)", "distance_to_the_next_conduction_band_eV": 0.22, "hole_mass_mₑ": 0.72, "hole_masses_by_direction_mₑ": {"along b": 0.52, "along a": 0.7, "along c": 1.2}, "hole_density_of_states_mass_mₑ": 0.88, "effective_density_of_valence_states_at_300_K_per_cm3": 2.1e+19, "valence_top_at": "zone-boundary point k = (0, 1, 0)", "distance_to_the_next_valence_band_eV": 0.06}, "ground_state": {"method": "r²SCAN", "program": "dft", "energy_above_hull_meV_per_atom": 66, "magnetic_order": "none"}, "notes_on_the_results": {"notes": ["The remaining notes are on the crystal's structure and ground state.", "Another structure of this formula, one built by analogy with a form of ZnP₂, in space group P4_32_12, lies 5 meV per atom below the crystal.", "At its size, the gap in r²SCAN is typically 20 to 40% too narrow, by our tests, and can be under half the real one."]}, "run_times": {"this_property": ["r²SCAN single point with band energies, 6 runs (18 atoms, 72 k-points): from 7 s (bands at 40 k-points) to 22 s (bands at 320 k-points) on 16 vCPUs (AMD EPYC), summing to 93 s.", "BoltzTraP2, band interpolation and Boltzmann transport (18 atoms, 6 bands, 405 irreducible k-points): 10 s on 4 vCPUs (AMD EPYC).", "Together these used 25 vCPU-minutes."]}}